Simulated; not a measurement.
{"series": "Single impacts of an atom at 25 eV on bare W(110), along the normal, aimed at point 1 of an evenly scattered sequence", "what_changes": "the projectile", "about": "These values are gathered from the members' own records, and the series may have further members that aren't given here. A pair of members is compared in the methods that have both. The methods disagree on it if two put it in opposite orders, each by more than any stated margin, and it's otherwise too close to tell if one is within that margin. Signs are counted likewise. A percentage is null where the mean size is within the margin. Agreement between methods doesn't show that they're right.", "quantities": [{"quantity": "the share of its energy that the projectile takes away, in %", "methods_and_checks": [{"for": ["H", "O", "F", "Cl"], "about": "Each value is from one trajectory of a neutral atom into a slab at rest, by Born–Oppenheimer dynamics in VASP in the functional that is named. It hasn't been checked against measurements. The periodic cells are small, which can change what leaves and the damage. Such cells were tested against much larger ones with Ar, on a learned potential. Where either cell lost an atom off its top, both lost as many in about 70%. The counts of broken bonds differed by 28% of their mean. Bonds are judged by distance."}, {"for": ["Ne", "Ar", "Kr", "Xe"], "about": "Each value is from one trajectory of a neutral atom into a slab at rest, by Born–Oppenheimer dynamics in VASP in the functional that is named. In r²SCAN this method passed our check against measured scattering and trapping of noble gases on Pt and W, which doesn't test damage or sputtering. The periodic cells are small, which can change what leaves and the damage. Such cells were tested against much larger ones with Ar, on a learned potential. Where either cell lost an atom off its top, both lost as many in about 70%. The counts of broken bonds differed by 28% of their mean. Bonds are judged by distance."}], "members": [{"member": "H", "note": "In r²SCAN: The H is reflected, and keeps 22.91 eV (91.6% of its energy). Nothing else leaves within 56 fs. No bond is left broken or new. The share leaves out the H's loss to the metal's electrons, which may well be the larger. Its own record lists a doubt.", "r²SCAN": 91.6}, {"member": "O", "note": "In r²SCAN: The O is reflected, and keeps 17.68 eV (70.7% of its energy). Nothing else leaves within 147 fs. No bond is left broken or new. Its own record lists a doubt.", "r²SCAN": 70.7, "PBEsol": 69.6, "RPBE": 70.9}, {"member": "F", "note": "In r²SCAN: The F is reflected, and keeps 17.71 eV (70.8% of its energy). Nothing else leaves within 145 fs. No bond is left broken or new.", "r²SCAN": 70.8}, {"member": "Ne", "note": "In r²SCAN: The Ne is reflected, and keeps 18.88 eV (75.5% of its energy). Nothing else leaves within 252 fs. No bond is left broken or new.", "r²SCAN": 75.5}, {"member": "Cl", "note": "In r²SCAN: The Cl is reflected, and keeps 14.20 eV (56.8% of its energy). Nothing else leaves within 315 fs. No bond is left broken or new.", "r²SCAN": 56.8}, {"member": "Ar", "note": "In r²SCAN: The Ar is reflected, and keeps 15.26 eV (61.0% of its energy). Nothing else leaves within 312 fs. No bond is left broken or new.", "r²SCAN": 61.0}, {"member": "Kr", "note": "In r²SCAN: The Kr is reflected, and keeps 9.09 eV (36.4% of its energy). Nothing else leaves within 383 fs. No bond is left broken or new.", "r²SCAN": 36.4}, {"member": "Xe", "note": "In r²SCAN: The Xe is reflected, and keeps 5.15 eV (20.6% of its energy). Nothing else leaves within 430 fs. No bond is left broken or new.", "r²SCAN": 20.6}]}, {"quantity": "the projectile's greatest depth beneath the host's highest atom, in Å", "methods_and_checks": [{"for": ["H", "O", "F", "Cl"], "about": "Each value is from one trajectory of a neutral atom into a slab at rest, by Born–Oppenheimer dynamics in VASP in the functional that is named. It hasn't been checked against measurements."}, {"for": ["Ne", "Ar", "Kr", "Xe"], "about": "Each value is from one trajectory of a neutral atom into a slab at rest, by Born–Oppenheimer dynamics in VASP in the functional that is named. In r²SCAN this method passed our check against measured scattering and trapping of noble gases on Pt and W, which doesn't test damage or sputtering."}], "members": [{"member": "H", "note": "Its own record lists a doubt.", "r²SCAN": 6.05}, {"member": "O", "note": "Its own record lists a doubt.", "r²SCAN": -0.51, "PBEsol": -0.49, "RPBE": -0.52}, {"member": "F", "r²SCAN": -0.68}, {"member": "Ne", "r²SCAN": -0.91}, {"member": "Cl", "r²SCAN": -1.0}, {"member": "Ar", "r²SCAN": -1.12}, {"member": "Kr", "r²SCAN": -1.2}, {"member": "Xe", "r²SCAN": -1.29}]}, {"quantity": "the greatest kinetic energy of any of the slab's atoms, in eV", "methods_and_checks": [{"for": ["H", "O", "F", "Cl"], "about": "Each value is from one trajectory of a neutral atom into a slab at rest, by Born–Oppenheimer dynamics in VASP in the functional that is named. It hasn't been checked against measurements."}, {"for": ["Ne", "Ar", "Kr", "Xe"], "about": "Each value is from one trajectory of a neutral atom into a slab at rest, by Born–Oppenheimer dynamics in VASP in the functional that is named. In r²SCAN this method passed our check against measured scattering and trapping of noble gases on Pt and W, which doesn't test damage or sputtering."}], "members": [{"member": "H", "note": "Its own record lists a doubt.", "r²SCAN": 0.45}, {"member": "O", "note": "Its own record lists a doubt.", "r²SCAN": 3.4, "PBEsol": 3.46, "RPBE": 3.47}, {"member": "F", "r²SCAN": 4.43}, {"member": "Ne", "r²SCAN": 4.53}, {"member": "Cl", "r²SCAN": 7.53}, {"member": "Ar", "r²SCAN": 6.98}, {"member": "Kr", "r²SCAN": 10.32}, {"member": "Xe", "r²SCAN": 11.92}]}, {"quantity": "the potential energy at the step with the greatest force on the projectile, in eV", "methods_and_checks": ["Single points in VASP on structures from one r²SCAN trajectory for each member, counted from the slab at rest and the projectile far away. All the methods share those structures, and what an impact leaves is partly chance, so their agreement doesn't make a jump between members a trend. No such energy has been checked against a measurement."], "members": [{"member": "H", "note": "Its own record lists a doubt.", "r²SCAN": 20.91, "r²SCAN+rVV10": 20.89, "PBEsol": 20.68, "RPBE": 21.22}, {"member": "O", "note": "Its own record lists a doubt.", "r²SCAN": 10.39, "r²SCAN+rVV10": 10.28, "PBEsol": 9.67, "RPBE": 11.3}, {"member": "F", "r²SCAN": 12.69, "r²SCAN+rVV10": 12.57, "PBEsol": 11.99, "RPBE": 13.54}, {"member": "Ne", "r²SCAN": 17.43, "r²SCAN+rVV10": 17.29, "PBEsol": 16.89, "RPBE": 18.16}, {"member": "Cl", "r²SCAN": 13.37, "r²SCAN+rVV10": 13.16, "PBEsol": 12.5, "RPBE": 14.22}, {"member": "Ar", "r²SCAN": 16.57, "r²SCAN+rVV10": 16.35, "PBEsol": 15.63, "RPBE": 17.31}, {"member": "Kr", "r²SCAN": 15.12, "r²SCAN+rVV10": 14.85, "PBEsol": 14.15, "RPBE": 15.89}, {"member": "Xe", "r²SCAN": 13.38, "r²SCAN+rVV10": 13.02, "PBEsol": 12.32, "RPBE": 14.13}], "agreement": {"margin": 0.2, "all methods": {"on_each_member's_sign": {"agree": 8, "disagree": 0}, "on_each_pair's_order": {"agree": 27, "disagree": 0, "too_close_to_tell": 1}}, "r²SCAN+rVV10 against r²SCAN": {"on_each_member's_sign": {"agree": 8, "disagree": 0}, "on_each_pair's_order": {"agree": 27, "disagree": 0, "too_close_to_tell": 1}, "mean_difference": -0.181, "mean_absolute_difference_as_percent_of_the_mean_size": 1.2, "mean_absolute_difference_in_changes_between_members_as_percent_of_their_mean_size": 3.3}, "PBEsol against r²SCAN": {"on_each_member's_sign": {"agree": 8, "disagree": 0}, "on_each_pair's_order": {"agree": 27, "disagree": 0, "too_close_to_tell": 1}, "mean_difference": -0.754, "mean_absolute_difference_as_percent_of_the_mean_size": 5.0, "mean_absolute_difference_in_changes_between_members_as_percent_of_their_mean_size": 8.1}, "RPBE against r²SCAN": {"on_each_member's_sign": {"agree": 8, "disagree": 0}, "on_each_pair's_order": {"agree": 27, "disagree": 0, "too_close_to_tell": 1}, "mean_difference": 0.739, "mean_absolute_difference_as_percent_of_the_mean_size": 4.9, "mean_absolute_difference_in_changes_between_members_as_percent_of_their_mean_size": 4.7}}}]}